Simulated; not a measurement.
{"series": "Adsorption of the hydrides of C, N, O and F on 4H-SiC(0001), with one H on each top Si atom, beyond DFT", "what_changes": "the element", "about": "These values are gathered from the members' own records, and the series may have further members that aren't given here. A pair of members is compared in the methods that have both. The methods disagree on it if two put it in opposite orders, each by more than any stated margin, and it's otherwise too close to tell if one is within that margin. Signs are counted likewise. A percentage is null where the mean size is within the margin. Agreement between methods doesn't show that they're right.", "quantities": [{"quantity": "adsorption energy, in eV", "methods_and_checks": ["Plane-wave PAW DFT, with one adsorbate in a periodic slab's cell. A learned potential proposed the poses, r²SCAN+rVV10 relaxed the best, and the other functionals took its lowest structure, which they relaxed again on metals and left as it was elsewhere, so another form may be lower in them. Each value is for the lowest structure found in which the adsorbate stays whole, counted from the clean slab and the free adsorbate, and is negative for binding. A member that reacted in every start, or in effect in its lowest structure, is missing. Reactions weren't searched for and no barrier was calculated, so a member with no remark on a lower product may be only metastable too. Members can also differ in their cell, as each one's coverage shows, and unlike surfaces in their slab's thickness and in how fully they're ended. The methods beyond DFT are single points on r²SCAN+rVV10's structures. The RPA takes the whole slab and PBEsol's orbitals, and rSE adds renormalised single excitations. A CCSD(T)-corrected value is RPA+rSE's on the slab, or failing that r²SCAN+rVV10's, plus CCSD(T)'s difference from it on a capped cluster."], "members": [{"member": "NH3", "note": "1.0 per nm²; no bond to the surface; in r²SCAN+rVV10 its class is unchecked against measurements; in CCSD(T) its class is unchecked against measurements", "CCSD(T)-corrected": -0.09, "RPA+rSE": -0.09, "RPA": -0.06, "r²SCAN+rVV10": -0.1, "rev-vdW-DF2": -0.1, "RPBE-D3": -0.12, "HSE06-D3": -0.13, "ωB97M-V": -0.11}, {"member": "H2O", "note": "1.0 per nm²; no bond to the surface; in r²SCAN+rVV10 its class is unchecked against measurements; in CCSD(T) its class is unchecked against measurements", "CCSD(T)-corrected": -0.08, "RPA+rSE": -0.09, "RPA": -0.05, "r²SCAN+rVV10": -0.1, "rev-vdW-DF2": -0.09, "RPBE-D3": -0.11, "HSE06-D3": -0.12, "ωB97M-V": -0.1}, {"member": "HF", "note": "1.0 per nm²; no bond to the surface; in r²SCAN+rVV10 its class is unchecked against measurements; in CCSD(T) its class is unchecked against measurements", "CCSD(T)-corrected": -0.07, "RPA+rSE": -0.09, "RPA": -0.03, "r²SCAN+rVV10": -0.11, "rev-vdW-DF2": -0.1, "RPBE-D3": -0.11, "HSE06-D3": -0.12, "ωB97M-V": -0.09}], "agreement": {"margin": 0.05, "all methods": {"on_each_member's_sign": {"agree": 1, "disagree": 0, "too_close_to_tell": 2}, "on_each_pair's_order": {"agree": 0, "disagree": 0, "too_close_to_tell": 3}}, "RPA+rSE against CCSD(T)-corrected": {"on_each_member's_sign": {"agree": 3, "disagree": 0}, "on_each_pair's_order": {"agree": 0, "disagree": 0, "too_close_to_tell": 3}, "mean_difference": -0.01, "mean_absolute_difference_as_percent_of_the_mean_size": 12.5, "mean_absolute_difference_in_changes_between_members_as_percent_of_their_mean_size": null}, "RPA against CCSD(T)-corrected": {"on_each_member's_sign": {"agree": 1, "disagree": 0, "too_close_to_tell": 2}, "on_each_pair's_order": {"agree": 0, "disagree": 0, "too_close_to_tell": 3}, "mean_difference": 0.0333, "mean_absolute_difference_as_percent_of_the_mean_size": 41.7, "mean_absolute_difference_in_changes_between_members_as_percent_of_their_mean_size": null}, "r²SCAN+rVV10 against CCSD(T)-corrected": {"on_each_member's_sign": {"agree": 3, "disagree": 0}, "on_each_pair's_order": {"agree": 0, "disagree": 0, "too_close_to_tell": 3}, "mean_difference": -0.0233, "mean_absolute_difference_as_percent_of_the_mean_size": 29.2, "mean_absolute_difference_in_changes_between_members_as_percent_of_their_mean_size": null}, "rev-vdW-DF2 against CCSD(T)-corrected": {"on_each_member's_sign": {"agree": 3, "disagree": 0}, "on_each_pair's_order": {"agree": 0, "disagree": 0, "too_close_to_tell": 3}, "mean_difference": -0.0167, "mean_absolute_difference_as_percent_of_the_mean_size": 20.8, "mean_absolute_difference_in_changes_between_members_as_percent_of_their_mean_size": null}, "RPBE-D3 against CCSD(T)-corrected": {"on_each_member's_sign": {"agree": 3, "disagree": 0}, "on_each_pair's_order": {"agree": 0, "disagree": 0, "too_close_to_tell": 3}, "mean_difference": -0.0333, "mean_absolute_difference_as_percent_of_the_mean_size": 41.7, "mean_absolute_difference_in_changes_between_members_as_percent_of_their_mean_size": null}, "HSE06-D3 against CCSD(T)-corrected": {"on_each_member's_sign": {"agree": 3, "disagree": 0}, "on_each_pair's_order": {"agree": 0, "disagree": 0, "too_close_to_tell": 3}, "mean_difference": -0.0433, "mean_absolute_difference_as_percent_of_the_mean_size": 54.2, "mean_absolute_difference_in_changes_between_members_as_percent_of_their_mean_size": null}, "ωB97M-V against CCSD(T)-corrected": {"on_each_member's_sign": {"agree": 3, "disagree": 0}, "on_each_pair's_order": {"agree": 0, "disagree": 0, "too_close_to_tell": 3}, "mean_difference": -0.02, "mean_absolute_difference_as_percent_of_the_mean_size": 25.0, "mean_absolute_difference_in_changes_between_members_as_percent_of_their_mean_size": null}}}]}